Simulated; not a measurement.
{"series": "Adsorption of the monoaminosilanes on AlN(0001), with NH₂ on three in four of the top Al atoms and NH₃ on the rest", "what_changes": "the amino group", "about": "These values are gathered from the members' own records, and the series may have further members that aren't given here. A pair of members is compared in the methods that have both. The methods disagree on it if two put it in opposite orders, each by more than any stated margin, and it's otherwise too close to tell if one is within that margin. Signs are counted likewise. A percentage is null where the mean size is within the margin. Agreement between methods doesn't show that they're right.", "quantities": [{"quantity": "adsorption energy, in eV", "methods_and_checks": ["Plane-wave PAW DFT, with one adsorbate in a periodic slab's cell. A learned potential proposed the poses, r²SCAN+rVV10 relaxed the best, and the other functionals took its lowest structure, which they relaxed again on metals and left as it was elsewhere, so another form may be lower in them. Each value is for the lowest structure found in which the adsorbate stays whole, counted from the clean slab and the free adsorbate, and is negative for binding. A member that reacted in every start, or in effect in its lowest structure, is missing. Reactions weren't searched for and no barrier was calculated, so a member with no remark on a lower product may be only metastable too. Members can also differ in their cell, as each one's coverage shows, and unlike surfaces in their slab's thickness and in how fully they're ended."], "members": [{"member": "SiH3(NMe2)", "note": "1.0 per nm²; no bond to the surface; its class is unchecked against measurements", "r²SCAN+rVV10": -0.52, "rev-vdW-DF2": -0.46, "RPBE-D3": -0.51, "HSE06-D3": -0.53, "ωB97M-V": -0.56}, {"member": "SiH3(NiPr2)", "note": "1.0 per nm²; no bond to the surface; its class is unchecked against measurements", "r²SCAN+rVV10": -0.55, "rev-vdW-DF2": -0.47, "RPBE-D3": -0.54, "HSE06-D3": -0.56, "ωB97M-V": -0.62}, {"member": "SiH3(NSi2H6)", "note": "1.0 per nm²; no bond to the surface; its class is unchecked against measurements", "r²SCAN+rVV10": -0.51, "rev-vdW-DF2": -0.46, "RPBE-D3": -0.5, "HSE06-D3": -0.61, "ωB97M-V": -0.59}], "agreement": {"margin": 0.05, "all methods": {"on_each_member's_sign": {"agree": 3, "disagree": 0}, "on_each_pair's_order": {"agree": 0, "disagree": 0, "too_close_to_tell": 3}}, "rev-vdW-DF2 against r²SCAN+rVV10": {"on_each_member's_sign": {"agree": 3, "disagree": 0}, "on_each_pair's_order": {"agree": 0, "disagree": 0, "too_close_to_tell": 3}, "mean_difference": 0.0633, "mean_absolute_difference_as_percent_of_the_mean_size": 12.0, "mean_absolute_difference_in_changes_between_members_as_percent_of_their_mean_size": null}, "RPBE-D3 against r²SCAN+rVV10": {"on_each_member's_sign": {"agree": 3, "disagree": 0}, "on_each_pair's_order": {"agree": 0, "disagree": 0, "too_close_to_tell": 3}, "mean_difference": 0.01, "mean_absolute_difference_as_percent_of_the_mean_size": 1.9, "mean_absolute_difference_in_changes_between_members_as_percent_of_their_mean_size": null}, "HSE06-D3 against r²SCAN+rVV10": {"on_each_member's_sign": {"agree": 3, "disagree": 0}, "on_each_pair's_order": {"agree": 0, "disagree": 0, "too_close_to_tell": 3}, "mean_difference": -0.04, "mean_absolute_difference_as_percent_of_the_mean_size": 7.6, "mean_absolute_difference_in_changes_between_members_as_percent_of_their_mean_size": null}, "ωB97M-V against r²SCAN+rVV10": {"on_each_member's_sign": {"agree": 3, "disagree": 0}, "on_each_pair's_order": {"agree": 0, "disagree": 0, "too_close_to_tell": 3}, "mean_difference": -0.0633, "mean_absolute_difference_as_percent_of_the_mean_size": 12.0, "mean_absolute_difference_in_changes_between_members_as_percent_of_their_mean_size": null}}}]}